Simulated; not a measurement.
{"material": "P4/nbm BaAl₂Te₄(100) on P6₃mc CdSe(10-10)", "family": "junctions of semiconductors and insulators", "design": {"substrate": "CdSe", "film": "BaAl2Te4", "fit": 1}, "method": "One abrupt interface between two stoichiometric slabs in vacuum, at 0 K, with the film strained to the substrate. Indices are on the axes of each space group's standard setting. Each crystal was relaxed beforehand in r²SCAN+rVV10 in VASP. The learned potential PET-MAD ranked its faces and endings, and with D3 chose the arrangement, and but for magnetic metals and some other magnets set the film's thinning and inner displacements and each slab's far face, which DFT holds as they are. r²SCAN+rVV10 in our DFT code (PAW, 480 eV, dipole correction) relaxed up to 6 Å on each side of the interface, and the same atoms of each slab alone, for up to three pairs of endings. The values are those of the pair with the highest work of separation less the cost of its two cuts, which is the potential's less what the bare slabs gain in DFT. Band edges are those of the unstrained bulk crystals in HSE06, plus any spin–orbit shift from r²SCAN in VASP, lined up by the atoms' potentials in each slab's middle, and followed to the interface along any field there.", "check_against_measurements": {"summary": "The valence offsets were compared with published measurements on 103 pairs, whatever face was measured, and the conduction offsets on 40, many of them derived from measured gaps. They were 0.91 and 0.93 eV off (root mean square). Half of the valence offsets were within 0.38 eV, but 19 missed by over 1 eV, and the worst by 3.9 eV. Sorted afterwards, those with a face that is said to be made neutral by a partly filled plane, or with a warning of a field, did no better than predicting no change, and those with a gap of over 6 eV were about 1.2 eV off. The work and the dipole are unchecked. About a fifth of the library was added after this comparison: most of its magnets, ordered alloys and semimetals, every crystal of over 24 atoms, and those with Pr, Nd or a noble gas.", "properties": {"valence offset": {"bar": "missed, with a mean error in a change of 0.92 eV, against a bar of 0.35 and 1.76 for predicting no change", "least_change_taken_as_resolved": "0.95 eV"}, "conduction offset": {"bar": "missed, with a mean error in a change of 0.70 eV, against a bar of 0.35 and 1.42 for predicting no change", "least_change_taken_as_resolved": "0.95 eV"}}}, "warnings": ["Nothing tests how far the two crystals would react in time, or whether this interface could be grown. Other faces, endings or oxygen contents can give very different values."], "substrate": {"formula": "CdSe", "space_group": "P6_3mc", "lattice_lengths_A": [4.328, 4.328, 7.049], "face": "(10-10)", "cells_in_the_ending": 1, "outer_planes_before_relaxing": "CdSe, CdSe at 1.2 Å", "on_the_relaxed_bare_face": "each element's outermost atom lies at a depth of 0.0 Å for Se and 0.8 Å for Cd", "hse06_gap_eV": 1.46, "r2scan_rvv10_gap_without_spin_orbit_coupling_eV": 1.08, "spin_orbit_coupling_included": true, "bare_ionisation_energy_eV": 6.23, "bare_electron_affinity_eV": 4.77}, "film": {"formula": "BaAl2Te4", "space_group": "P4/nbm", "lattice_lengths_A": [8.543, 8.543, 6.718], "face": "(100)", "cells_in_the_ending": 1, "outer_planes_before_relaxing": "Te₂, BaAl₂ at 1.4 Å, Te₂ at 2.9 Å", "on_the_relaxed_bare_face": "each element's outermost atom lies at a depth of 0.0 Å for Te, 1.3 Å for Al and 1.5 Å for Ba", "note": "The lattice lengths are the unstrained crystal's, and the bare levels the strained film's.", "hse06_gap_eV": 2.01, "r2scan_rvv10_gap_without_spin_orbit_coupling_eV": 1.94, "spin_orbit_coupling_included": true, "bare_ionisation_energy_eV": 5.75, "bare_electron_affinity_eV": 3.74}, "fit": "1 cell of BaAl₂Te₄(100) on 2 of CdSe(10-10), with [001] along [0001], in 61.0 Å² and 83 atoms; the film is strained by +4.9% and +1.3% in the plane and −2.1% along its normal", "values": {"valence_offset_eV": 0.14, "conduction_offset_eV": 0.7, "work_of_separation_J_per_m2": 0.29, "shortest_distance_across_A": 2.95, "interface_dipole_eV": -0.33, "alignment": "between types I and II, as the two valence edges are nearly level"}, "standard_errors": {}, "definitions": {"valence_offset_eV": "The film's valence edge less the substrate's.", "conduction_offset_eV": "The film's conduction edge less the substrate's.", "work_of_separation_J_per_m2": "The energy to part the interface into two relaxed slabs, with the film still strained.", "shortest_distance_across_A": "The shortest distance between an atom of the substrate and one of the film.", "interface_dipole_eV": "How far joining raises the film's levels against the substrate's, from where a common vacuum level puts them."}, "search": ["the learned potential PET-MAD, with D3's dispersion, relaxed 32 placings, and has a work of separation of 0.28 J/m² for this one", "CdSe ends, before relaxing and in one cell of its face, in CdSe, CdSe at 1.2 Å", "BaAl₂Te₄ ends, before relaxing and in one cell of its face, in Te₂, BaAl₂ at 1.4 Å, Te₂ at 2.9 Å"], "other_endings": [], "bonding": "shortest distance across 2.95 Å (Te–Cd, the film's atom first); contacts within 1.17 times their covalent radii and 0.7 Å of both atoms' shortest: Te–Cd 1.6 per nm² at 2.95 Å, Ba–Se 1.6 per nm² at 3.62 Å", "structure": {"cell_A": [[0.0, 7.049, 0.0], [-8.657, 0.0, 0.0], [0.0, 0.0, 56.0]], "symbols": "Cd Se Cd Se Cd Se Cd Se Cd Se Cd Se Cd Se Cd Se Cd Se Cd Se Cd Se Cd Se Cd Se Cd Se Cd Se Cd Se Cd Se Cd Se Cd Se Cd Se Cd Se Cd Se Cd Se Cd Se Te Te Ba Al Al Te Te Te Te Ba Al Al Te Te Te Te Ba Al Al Te Te Te Te Ba Al Al Te Te Te Te Ba Al Al Te Te", "substrate_atoms": 48, "positions_from_the_learned_potential_A": [[-2.16, 6.54, 7.76], [-2.16, 4.15, 6.92], [-4.33, 3.52, 8.27], [-4.33, 0.8, 8.39], [-8.66, 7.0, 10.91], [-0.0, 4.35, 10.83], [-2.16, 3.52, 12.1], [-2.16, 0.87, 12.1], [-2.16, 7.05, 14.6], [-2.16, 4.39, 14.6], [-4.33, 3.52, 15.85], [-4.33, 0.87, 15.85], [-0.0, 7.05, 18.35], [-0.0, 4.39, 18.35], [-2.16, 3.52, 19.6], [-2.16, 0.87, 19.6], [-2.16, 7.05, 22.1], [-2.16, 4.39, 22.1], [-4.33, 3.52, 23.3], [-4.32, 0.88, 23.31], [-0.05, 7.04, 25.95], [-8.59, 4.33, 25.87], [-2.17, 3.17, 26.41], [-2.25, 0.78, 27.31], [-6.49, 6.54, 7.76], [-6.49, 4.15, 6.92], [-8.66, 3.52, 8.27], [-8.66, 0.8, 8.39], [-4.33, 7.0, 10.91], [-4.33, 4.35, 10.83], [-6.49, 3.52, 12.1], [-6.49, 0.87, 12.1], [-6.49, 7.05, 14.6], [-6.49, 4.39, 14.6], [-8.66, 3.52, 15.85], [-8.66, 0.87, 15.85], [-4.33, 7.05, 18.35], [-4.33, 4.39, 18.35], [-6.49, 3.52, 19.6], [-6.49, 0.87, 19.6], [-6.49, 7.05, 22.1], [-6.49, 4.39, 22.1], [-8.65, 3.49, 23.33], [-0.02, 0.83, 23.4], [-4.3, 0.02, 25.79], [-4.36, 4.37, 25.8], [-6.46, 3.11, 26.89], [-6.44, 0.54, 27.11], [-5.73, 6.47, 49.07], [-0.03, 2.94, 49.08], [-2.88, 1.18, 47.54], [-7.2, 1.18, 47.8], [-7.21, 4.71, 47.74], [-5.76, 2.92, 46.36], [-8.64, 6.49, 46.36], [-4.31, 6.47, 44.87], [-1.45, 2.95, 44.87], [-7.21, 1.19, 43.5], [-2.88, 1.19, 43.5], [-2.88, 4.71, 43.49], [-4.3, 2.94, 42.1], [-1.45, 6.48, 42.1], [-5.79, 6.48, 40.7], [-8.63, 2.94, 40.7], [-2.88, 1.19, 39.31], [-7.21, 1.18, 39.31], [-7.21, 4.71, 39.31], [-5.78, 2.95, 37.92], [-8.63, 6.47, 37.92], [-4.3, 6.47, 36.52], [-1.45, 2.95, 36.52], [-7.21, 1.19, 35.13], [-2.88, 1.19, 35.13], [-2.88, 4.71, 35.12], [-4.27, 2.94, 33.71], [-1.46, 6.48, 33.74], [-5.69, 6.57, 32.34], [-0.02, 2.87, 32.33], [-2.84, 1.11, 30.85], [-7.23, 1.15, 30.89], [-7.22, 4.76, 31.16], [-5.73, 3.08, 29.75], [-0.06, 6.35, 29.76]], "relaxed_positions_A": [[-2.16, 6.54, 7.76], [-2.16, 4.15, 6.92], [-4.33, 3.52, 8.27], [-4.33, 0.8, 8.39], [-8.66, 7.0, 10.91], [-0.0, 4.35, 10.83], [-2.16, 3.52, 12.1], [-2.16, 0.87, 12.1], [-2.16, 7.05, 14.6], [-2.16, 4.39, 14.6], [-4.33, 3.52, 15.85], [-4.33, 0.87, 15.85], [0.0, 7.05, 18.35], [0.0, 4.39, 18.35], [-2.16, 3.52, 19.6], [-2.16, 0.87, 19.6], [-2.16, 7.05, 22.1], [-2.16, 4.39, 22.1], [-4.34, 3.52, 23.31], [-4.32, 0.88, 23.29], [-0.05, 7.04, 25.96], [-8.6, 4.34, 25.86], [-2.18, 3.17, 26.41], [-2.25, 0.78, 27.3], [-6.49, 6.54, 7.76], [-6.49, 4.15, 6.92], [-8.66, 3.52, 8.27], [-8.66, 0.8, 8.39], [-4.33, 7.0, 10.91], [-4.33, 4.35, 10.83], [-6.49, 3.52, 12.1], [-6.49, 0.87, 12.1], [-6.49, 7.05, 14.6], [-6.49, 4.39, 14.6], [-8.66, 3.52, 15.85], [-8.66, 0.87, 15.85], [-4.33, 7.05, 18.35], [-4.33, 4.39, 18.35], [-6.49, 3.52, 19.6], [-6.49, 0.87, 19.6], [-6.49, 7.05, 22.1], [-6.49, 4.39, 22.1], [-8.65, 3.48, 23.33], [-0.02, 0.83, 23.4], [-4.3, 0.03, 25.78], [-4.37, 4.38, 25.81], [-6.46, 3.13, 26.89], [-6.45, 0.56, 27.09], [-5.73, 6.47, 49.09], [-0.03, 2.94, 49.1], [-2.88, 1.18, 47.57], [-7.2, 1.18, 47.82], [-7.21, 4.71, 47.76], [-5.76, 2.92, 46.38], [-8.64, 6.49, 46.38], [-4.31, 6.47, 44.9], [-1.45, 2.95, 44.89], [-7.21, 1.19, 43.52], [-2.88, 1.19, 43.52], [-2.88, 4.71, 43.51], [-4.3, 2.94, 42.12], [-1.45, 6.48, 42.12], [-5.79, 6.48, 40.73], [-8.63, 2.94, 40.72], [-2.88, 1.19, 39.33], [-7.21, 1.18, 39.33], [-7.21, 4.71, 39.33], [-5.78, 2.95, 37.94], [-8.63, 6.47, 37.94], [-4.3, 6.47, 36.54], [-1.45, 2.95, 36.54], [-7.21, 1.19, 35.15], [-2.88, 1.19, 35.15], [-2.88, 4.71, 35.14], [-4.27, 2.94, 33.73], [-1.46, 6.48, 33.76], [-5.69, 6.57, 32.36], [-0.02, 2.87, 32.35], [-2.83, 1.1, 30.86], [-7.22, 1.16, 30.91], [-7.21, 4.75, 31.17], [-5.73, 3.08, 29.75], [-0.03, 6.35, 29.76]], "largest_force_eV_per_A": 0.015}, "run_times": ["structure search with the learned potential PET-MAD and D3 (83 atoms): 88 s on 16 vCPUs (AMD EPYC).", "r²SCAN+rVV10 potentials and edges of a bulk crystal in our DFT code, 2 runs (4 to 14 atoms): 6 to 7 s each on 16 vCPUs (AMD EPYC).", "HSE06 band edges of a bulk crystal in our DFT code, 2 runs (4 to 14 atoms): 13 to 26 s each on 16 vCPUs (Intel Xeon).", "r²SCAN+rVV10 relaxation of a slab in our DFT code, 3 runs (35 to 83 atoms): 46 to 174 s each on 16 vCPUs (Intel Xeon).", "r²SCAN+rVV10 single point of a slab in our DFT code, 3 runs (35 to 83 atoms): 44 to 281 s each on 16 vCPUs (Intel Xeon)."]}